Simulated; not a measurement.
{"material": "P-6m2 TaN(10-10) on Fm-3m Li₂Se(110)", "family": "metals on semiconductors and insulators", "design": {"substrate": "Li2Se", "film": "TaN P-6m2", "fit": 1}, "method": "One abrupt interface between two stoichiometric slabs in vacuum, at 0 K, with the film strained to the substrate. Indices are on the axes of each space group's standard setting. Each crystal was relaxed beforehand in r²SCAN+rVV10 in VASP. The learned potential PET-MAD ranked its faces and endings, and with D3 chose the arrangement, and but for magnetic metals and some other magnets set the film's thinning and inner displacements and each slab's far face, which DFT holds as they are. r²SCAN+rVV10 in our DFT code (PAW, 480 eV, dipole correction) relaxed up to 6 Å on each side of the interface, and the same atoms of each slab alone, for up to three pairs of endings. The values are those of the pair with the highest work of separation less the cost of its two cuts, which is the potential's less what the bare slabs gain in DFT. Band edges are those of the unstrained bulk crystals in HSE06, plus any spin–orbit shift from r²SCAN in VASP, lined up by the atoms' potentials in each slab's middle, and followed to the interface along any field there.", "check_against_measurements": {"summary": "The barriers were compared with published measurements on 249 pairs, whatever face was measured and with a pair's two barriers related by its measured gap, and were 0.45 eV off for electrons and 0.53 for holes (root mean square), with the largest misses on wide gaps. Their differences between two substrates under one metal beat predicting none, though for electrons only narrowly without the gaps of over 5 eV, but those between two metals on one substrate didn't: they were 0.44 eV off against 0.38, though 70% of those measured at 0.2 eV or more had the right sign. The works were compared with those of 62 pairs, mostly from liquid drops on ceramics or glass and then raised by 28% (the median by which the solid metals' calculated surface energies exceed their liquids' measured surface tensions), and were 0.76 J/m² too high on average, most of all on nitrides, SiC and diamond, and their differences were worse than predicting none (1.04 against 0.54 J/m²). The dipole is unchecked. Where two metals' barriers were calculated to differ by 0.65 eV or more, the measured difference was typically a third of that, so a ranking of metals is the calculation's, and may not hold in real contacts. The 25 electron barriers that were calculated at 0.6 eV or less, with 1.5 eV or more for holes, were 0.5 eV too low on average. About a fifth of the library was added after this comparison: most of its magnets, ordered alloys and semimetals, every crystal of over 24 atoms, and those with Pr, Nd or a noble gas. Eleven electron barriers with those metals, seven of them Cr's, were then 0.77 eV off, or 0.43 without Cr on BN, which was 2.2 eV too low. Three more were stopped unfinished.", "properties": {"electron barrier": {"bar": "missed, with an error in a change of substrate of 0.63 eV, against a bar of 0.40 and 1.31 for predicting no change", "least_change_taken_as_resolved": "0.65 eV"}, "hole barrier": {"bar": "missed, with an error in a change of substrate of 0.80 eV, against a bar of 0.40 and 1.71 for predicting no change", "least_change_taken_as_resolved": "0.8 eV"}}, "failed": {"a barrier's change between two metals on one substrate": "an error of 0.44 eV, against a bar of 0.40 and 0.38 for predicting no change", "work of separation": "an error in a change of 1.04 J/m², against a bar of 0.45 and 0.54 for predicting no change"}}, "known_limit": "Against measurements of liquid metals on crystals with a gap, this method's works of separation did worse than predicting no change. They are those of ideal, clean faces, and can be many times the measured ones, above all on diamond, SiC and nitrides. Our DFT code often warns that a k-mesh, which is shifted off Γ, lacks the crystal's symmetry. For 107 bulk crystals with that warning, the HSE06 gaps were within 0.1 eV of VASP's. Its effect on the slabs is untested.", "warnings": ["Nothing tests how far the two crystals would react in time, or whether this interface could be grown. Other faces, endings or oxygen contents can give very different values."], "substrate": {"formula": "Li2Se", "space_group": "Fm-3m", "lattice_lengths_A": [5.954, 5.954, 5.954], "face": "(110)", "cells_in_the_ending": 1, "outer_planes_before_relaxing": "Li₂Se, Li₂Se at 2.1 Å", "on_the_relaxed_bare_face": "each element's outermost atom lies at a depth of 0.0 Å for Se and 0.1 Å for Li", "hse06_gap_eV": 3.68, "r2scan_rvv10_gap_without_spin_orbit_coupling_eV": 3.4, "spin_orbit_coupling_included": true, "bare_ionisation_energy_eV": 5.79, "bare_electron_affinity_eV": 2.11}, "film": {"formula": "TaN", "space_group": "P-6m2", "lattice_lengths_A": [2.931, 2.931, 2.881], "face": "(10-10)", "cells_in_the_ending": 1, "outer_planes_before_relaxing": "N, Ta at 0.8 Å, N at 2.5 Å", "on_the_relaxed_bare_face": "each element's outermost atom lies at a depth of 0.0 Å for N and 0.6 Å for Ta", "note": "The lattice lengths are the unstrained crystal's, and the bare levels the strained film's.", "bare_work_function_eV": 5.45}, "fit": "6 cells of TaN(10-10) on 2 of Li₂Se(110), with [1-210] along [001], in 50.1 Å² and 114 atoms; the film is strained by +1.6% and −2.6% in the plane and +0.2% along its normal", "values": {"electron_barrier_eV": 2.74, "hole_barrier_eV": 0.93, "work_of_separation_J_per_m2": 0.66, "shortest_distance_across_A": 2.13, "interface_dipole_eV": 0.59}, "standard_errors": {}, "definitions": {"electron_barrier_eV": "The substrate's conduction edge less the Fermi level.", "hole_barrier_eV": "The Fermi level less the substrate's valence edge.", "work_of_separation_J_per_m2": "The energy to part the interface into two relaxed slabs, with the film still strained.", "shortest_distance_across_A": "The shortest distance between an atom of the substrate and one of the film.", "interface_dipole_eV": "How far joining raises the film's levels against the substrate's, from where a common vacuum level puts them."}, "search": ["the learned potential PET-MAD, with D3's dispersion, relaxed 32 placings, and has a work of separation of 0.76 J/m² for this one", "Li₂Se ends, before relaxing and in one cell of its face, in Li₂Se, Li₂Se at 2.1 Å", "TaN ends, before relaxing and in one cell of its face, in N, Ta at 0.8 Å, N at 2.5 Å"], "other_endings": [], "bonding": "shortest distance across 2.13 Å (N–Li, the film's atom first); contacts within 1.17 times their covalent radii and 0.7 Å of both atoms' shortest: N–Li 8.0 per nm² at 2.13–2.15 Å, Ta–Se 6.0 per nm² at 2.91–3.29 Å", "structure": {"cell_A": [[0.0, 5.954, 0.0], [-8.42, 0.0, 0.0], [0.0, 0.0, 43.2]], "symbols": "Li Li Se Li Li Se Li Li Se Li Li Se Li Li Se Li Li Se Li Li Se Li Li Se Li Li Se Li Li Se Li Li Se Li Li Se Li Li Se Li Li Se Li Li Se Li Li Se Li Li Se Li Li Se Ta N Ta N Ta N Ta N Ta N Ta N Ta N Ta N Ta N Ta N Ta N Ta N Ta N Ta N Ta N Ta N Ta N Ta N Ta N Ta N Ta N Ta N Ta N Ta N Ta N Ta N Ta N Ta N Ta N Ta N", "substrate_atoms": 54, "positions_from_the_learned_potential_A": [[-2.1, 1.32, 6.83], [-2.1, 4.63, 6.83], [-4.21, 5.95, 6.73], [-4.21, 4.49, 8.82], [-4.21, 1.46, 8.81], [-2.1, 2.98, 8.77], [-2.1, 1.49, 10.91], [-2.1, 4.47, 10.91], [-4.21, 5.95, 10.93], [-4.21, 4.47, 13.0], [-4.21, 1.49, 13.0], [-2.1, 2.98, 13.0], [-2.1, 1.49, 15.11], [-2.1, 4.47, 15.11], [-4.21, 0.0, 15.11], [-4.21, 4.47, 17.21], [-4.21, 1.49, 17.21], [-2.1, 2.98, 17.21], [-2.11, 1.49, 19.32], [-2.11, 4.47, 19.32], [-4.21, 5.95, 19.27], [-4.22, 4.43, 21.37], [-4.22, 1.53, 21.37], [-2.1, 2.98, 21.46], [-2.02, 1.43, 23.57], [-2.01, 4.52, 23.58], [-4.23, 0.0, 23.28], [-6.31, 1.32, 6.83], [-6.31, 4.63, 6.83], [-8.42, 5.95, 6.73], [-8.42, 4.49, 8.82], [-0.0, 1.46, 8.81], [-6.31, 2.98, 8.77], [-6.31, 1.49, 10.91], [-6.31, 4.47, 10.91], [-8.42, 5.95, 10.93], [0.0, 4.47, 13.0], [0.0, 1.49, 13.0], [-6.32, 2.98, 13.0], [-6.32, 1.49, 15.11], [-6.32, 4.47, 15.11], [0.0, 0.0, 15.11], [0.0, 4.47, 17.21], [0.0, 1.49, 17.21], [-6.32, 2.98, 17.21], [-6.31, 1.48, 19.32], [-6.31, 4.47, 19.32], [-0.0, 5.95, 19.28], [-8.42, 4.41, 21.33], [-8.42, 1.55, 21.32], [-6.32, 2.98, 21.43], [-6.38, 1.44, 23.55], [-6.39, 4.51, 23.55], [-8.4, 0.0, 23.22], [-2.71, 0.01, 36.47], [-4.11, 4.48, 35.64], [-2.71, 4.47, 33.94], [-4.11, 2.98, 33.1], [-2.71, 0.01, 31.41], [-4.11, 4.47, 30.56], [-2.7, 4.47, 28.88], [-4.11, 2.98, 28.11], [-2.72, 2.98, 26.34], [-4.1, 4.42, 25.77], [-2.71, 2.99, 36.47], [-4.11, 1.5, 35.64], [-2.71, 1.5, 33.94], [-4.11, 0.01, 33.1], [-2.71, 2.98, 31.41], [-4.11, 1.5, 30.56], [-2.7, 1.49, 28.88], [-4.11, 0.0, 28.06], [-2.72, 0.0, 26.29], [-4.1, 1.54, 25.78], [-5.51, 0.01, 36.47], [-6.92, 4.48, 35.64], [-5.51, 4.47, 33.94], [-6.92, 2.98, 33.1], [-5.52, 0.01, 31.41], [-6.92, 4.47, 30.56], [-5.52, 4.48, 28.87], [-6.93, 2.98, 28.03], [-5.49, 2.98, 26.33], [-6.88, 4.43, 25.58], [-5.51, 2.99, 36.47], [-6.92, 1.5, 35.64], [-5.51, 1.5, 33.94], [-6.92, 0.01, 33.1], [-5.52, 2.98, 31.41], [-6.92, 1.5, 30.56], [-5.52, 1.49, 28.87], [-6.92, 0.0, 27.99], [-5.49, 0.0, 26.24], [-6.88, 1.53, 25.58], [-8.32, 0.01, 36.47], [-1.31, 4.48, 35.64], [-8.32, 4.47, 33.94], [-1.31, 2.98, 33.1], [-8.32, 0.01, 31.41], [-1.3, 4.47, 30.56], [-8.32, 4.48, 28.84], [-1.29, 2.98, 28.04], [-8.32, 2.98, 26.26], [-1.34, 4.43, 25.6], [-8.32, 2.99, 36.47], [-1.31, 1.5, 35.64], [-8.32, 1.5, 33.94], [-1.31, 0.01, 33.1], [-8.32, 2.98, 31.41], [-1.3, 1.5, 30.56], [-8.32, 1.48, 28.84], [-1.3, 0.0, 28.0], [-8.32, 0.0, 26.09], [-1.34, 1.53, 25.6]], "relaxed_positions_A": [[-2.1, 1.32, 6.83], [-2.1, 4.63, 6.83], [-4.21, 5.95, 6.73], [-4.21, 4.49, 8.82], [-4.21, 1.46, 8.81], [-2.1, 2.98, 8.77], [-2.1, 1.49, 10.91], [-2.1, 4.47, 10.91], [-4.21, 5.95, 10.93], [-4.21, 4.47, 13.0], [-4.21, 1.49, 13.0], [-2.1, 2.98, 13.0], [-2.1, 1.49, 15.11], [-2.1, 4.47, 15.11], [-4.21, 0.0, 15.11], [-4.21, 4.47, 17.21], [-4.21, 1.49, 17.21], [-2.1, 2.98, 17.21], [-2.1, 1.48, 19.32], [-2.1, 4.47, 19.32], [-4.2, 5.95, 19.3], [-4.19, 4.43, 21.39], [-4.19, 1.53, 21.39], [-2.09, 2.98, 21.46], [-1.95, 1.44, 23.56], [-1.95, 4.52, 23.56], [-4.19, 0.0, 23.36], [-6.31, 1.32, 6.83], [-6.31, 4.63, 6.83], [-8.42, 5.95, 6.73], [-8.42, 4.49, 8.82], [-0.0, 1.46, 8.81], [-6.31, 2.98, 8.77], [-6.31, 1.49, 10.91], [-6.31, 4.47, 10.91], [-8.42, 5.95, 10.93], [0.0, 4.47, 13.0], [0.0, 1.49, 13.0], [-6.32, 2.98, 13.0], [-6.32, 1.49, 15.11], [-6.32, 4.47, 15.11], [0.0, 0.0, 15.11], [0.0, 4.47, 17.21], [0.0, 1.49, 17.21], [-6.32, 2.98, 17.21], [-6.3, 1.48, 19.32], [-6.3, 4.47, 19.32], [0.01, 5.95, 19.28], [-8.4, 4.42, 21.32], [-8.4, 1.54, 21.32], [-6.3, 2.98, 21.45], [-6.4, 1.44, 23.55], [-6.4, 4.52, 23.55], [-8.38, 0.0, 23.24], [-2.73, 0.01, 36.51], [-4.13, 4.47, 35.67], [-2.73, 4.47, 33.98], [-4.13, 2.98, 33.13], [-2.73, 0.0, 31.44], [-4.13, 4.47, 30.6], [-2.72, 4.48, 28.91], [-4.13, 2.98, 28.12], [-2.74, 2.98, 26.38], [-4.13, 4.41, 25.83], [-2.73, 2.98, 36.51], [-4.13, 1.49, 35.67], [-2.73, 1.49, 33.98], [-4.13, 0.0, 33.13], [-2.73, 2.98, 31.44], [-4.13, 1.49, 30.6], [-2.72, 1.48, 28.91], [-4.13, 0.0, 28.07], [-2.74, 0.0, 26.31], [-4.13, 1.55, 25.82], [-5.53, 0.01, 36.51], [-6.94, 4.47, 35.67], [-5.53, 4.47, 33.98], [-6.94, 2.98, 33.13], [-5.53, 0.0, 31.44], [-6.94, 4.47, 30.6], [-5.54, 4.48, 28.91], [-6.95, 2.98, 28.05], [-5.52, 2.98, 26.37], [-6.9, 4.43, 25.63], [-5.53, 2.98, 36.51], [-6.94, 1.49, 35.67], [-5.53, 1.49, 33.98], [-6.94, 0.0, 33.13], [-5.53, 2.98, 31.44], [-6.94, 1.49, 30.6], [-5.54, 1.48, 28.91], [-6.94, 0.0, 28.0], [-5.53, 0.0, 26.29], [-6.9, 1.53, 25.63], [-8.34, 0.01, 36.51], [-1.32, 4.47, 35.67], [-8.34, 4.47, 33.98], [-1.33, 2.98, 33.13], [-8.34, 0.0, 31.44], [-1.32, 4.47, 30.6], [-8.34, 4.48, 28.87], [-1.31, 2.98, 28.05], [-8.34, 2.98, 26.3], [-1.37, 4.43, 25.63], [-8.34, 2.98, 36.51], [-1.32, 1.49, 35.67], [-8.34, 1.49, 33.98], [-1.33, 0.0, 33.13], [-8.34, 2.98, 31.44], [-1.32, 1.49, 30.6], [-8.34, 1.48, 28.87], [-1.32, 0.0, 28.01], [-8.34, 0.0, 26.14], [-1.37, 1.53, 25.63]], "largest_force_eV_per_A": 0.022}, "run_times": ["structure search with the learned potential PET-MAD and D3 (114 atoms): 178 s on 16 vCPUs (AMD EPYC).", "r²SCAN+rVV10 potentials and edges of a bulk crystal in our DFT code (3 atoms): 9 s on 16 vCPUs (AMD EPYC).", "HSE06 band edges of a bulk crystal in our DFT code (3 atoms): 5 s on 16 vCPUs (AMD EPYC).", "r²SCAN+rVV10 relaxation of a slab in our DFT code, 3 runs (54 to 114 atoms): 25 to 183 s each on 16 vCPUs (AMD EPYC, Intel Xeon).", "r²SCAN+rVV10 single point of a slab in our DFT code, 3 runs (54 to 114 atoms): 33 to 194 s each on 16 vCPUs (AMD EPYC)."]}